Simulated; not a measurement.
{"material": "amorphous Si₇₉Ta₁₆Sc₅ oxide", "family": "silicate, aluminate and oxynitride glasses", "design": {"Al": 0, "Mg": 0, "Sr": 0, "La": 0, "Y": 0, "Sc": 5, "Ta": 16, "Ti": 0, "nitrogen": 0}, "nominal_atomic_percent": {"Si": 25.86, "Ta": 5.24, "Sc": 1.64, "O": 67.27}, "method": "One small cell of this glass, which a learned potential quenched from the melt. r²SCAN in the DFT code relaxed the atoms without spin, in a cell whose volume the potential had set, and HSE06 was run on the result. A gap lies between a cell's highest filled and lowest empty levels at Γ, so tail and defect states count. The formation energy is from the elements' crystals and O₂ and N₂ molecules, with no correction. The quench is many orders of magnitude faster than any real melt's, and the glass has no hydrogen or pores, so a deposited film may be denser or lighter. This composition may crystallise or unmix when it is really melted.", "check_against_measurements": "None of these values has been checked against measurements.", "atoms_in_the_cell": {"O": 53, "Sc": 2, "Si": 20, "Ta": 4}, "shows_crystalline_order": false, "formation_energy_ev_per_atom": -2.944, "r2scan_gap_ev": 4.893, "hse06_gap_ev": 6.171, "relaxation": {"converged": true, "steps": 8, "energy_change_ev": -0.148, "largest_force_left_ev_per_angstrom": 0.035}, "structure_from_the_learned_potential": {"cubic_cell_side_angstrom": 10.639, "positions_angstrom": {"O": [[5.626, 0.358, 9.372], [6.583, 4.396, 10.242], [5.876, 7.313, 0.785], [5.405, 9.323, 2.452], [6.511, 5.774, 3.606], [8.669, 2.925, 5.004], [3.452, 5.117, 10.445], [7.449, 8.89, 8.89], [2.103, 2.629, 3.375], [4.231, 2.385, 8.209], [7.747, 7.918, 2.447], [10.613, 6.652, 1.496], [7.946, 8.727, 6.244], [1.455, 10.227, 3.68], [4.156, 6.937, 3.241], [10.362, 8.945, 5.181], [7.114, 9.784, 0.582], [0.759, 4.797, 5.271], [2.165, 9.228, 6.06], [10.211, 4.272, 2.746], [0.243, 1.236, 9.567], [9.646, 2.237, 7.486], [9.714, 8.006, 10.033], [9.868, 9.356, 7.774], [8.823, 4.991, 0.727], [2.116, 4.033, 8.565], [6.421, 6.422, 6.698], [6.364, 8.251, 4.53], [4.242, 4.561, 4.368], [2.149, 5.372, 2.969], [4.48, 9.817, 5.052], [1.685, 7.678, 3.981], [8.277, 0.631, 9.26], [5.181, 6.645, 9.033], [8.406, 6.588, 4.957], [7.499, 2.775, 1.573], [1.465, 6.527, 9.524], [8.834, 2.995, 9.845], [4.186, 7.777, 6.863], [2.821, 3.194, 6.146], [0.361, 1.789, 5.078], [4.254, 5.011, 7.31], [1.373, 1.127, 1.312], [1.205, 9.578, 10.518], [2.93, 0.777, 9.793], [8.81, 6.905, 7.756], [3.93, 10.388, 7.561], [6.635, 0.374, 3.954], [9.614, 1.077, 2.804], [2.365, 7.614, 1.402], [0.829, 4.445, 0.298], [8.902, 0.413, 5.849], [4.995, 4.861, 1.8]], "Sc": [[9.628, 4.713, 4.529], [7.827, 1.778, 3.253]], "Si": [[8.962, 8.295, 8.656], [7.278, 7.163, 3.806], [3.379, 3.65, 7.582], [1.945, 4.981, 9.867], [4.969, 6.469, 7.45], [4.175, 0.83, 8.741], [6.53, 8.603, 1.518], [7.065, 10.28, 9.667], [9.329, 9.562, 6.246], [7.838, 7.123, 6.476], [3.748, 9.286, 6.403], [10.326, 5.048, 1.333], [1.277, 9.012, 4.747], [2.566, 6.93, 2.858], [7.905, 3.709, 0.329], [4.942, 5.499, 3.265], [9.606, 1.878, 5.896], [5.729, 9.687, 4.021], [9.437, 1.752, 9.042], [1.447, 0.556, 10.433]], "Ta": [[0.839, 7.752, 0.177], [2.347, 4.092, 4.487], [5.259, 5.662, 0.054], [0.789, 1.238, 3.146]]}}, "structure_relaxed_by_dft": {"cubic_cell_side_angstrom": 10.639, "positions_angstrom": {"O": [[5.642, 0.382, 9.349], [6.586, 4.379, 10.279], [5.84, 7.34, 0.763], [5.38, 9.326, 2.463], [6.488, 5.762, 3.66], [8.733, 2.934, 4.999], [3.493, 5.046, 10.421], [7.45, 8.882, 8.909], [2.093, 2.61, 3.302], [4.239, 2.415, 8.179], [7.694, 7.904, 2.442], [10.629, 6.668, 1.478], [7.905, 8.772, 6.252], [1.464, 10.166, 3.68], [4.127, 6.922, 3.315], [10.341, 8.956, 5.215], [7.083, 9.805, 0.589], [0.726, 4.75, 5.239], [2.153, 9.244, 6.094], [10.164, 4.326, 2.735], [0.257, 1.217, 9.565], [9.683, 2.223, 7.487], [9.759, 7.968, 10.009], [9.839, 9.374, 7.78], [8.846, 5.016, 0.669], [2.097, 4.019, 8.566], [6.401, 6.436, 6.665], [6.328, 8.259, 4.544], [4.221, 4.499, 4.358], [2.141, 5.363, 2.996], [4.453, 9.846, 5.032], [1.658, 7.634, 4.057], [8.294, 0.612, 9.259], [5.226, 6.622, 9.013], [8.397, 6.628, 4.956], [7.562, 2.817, 1.618], [1.548, 6.519, 9.558], [8.85, 2.979, 9.854], [4.195, 7.802, 6.853], [2.776, 3.223, 6.137], [0.394, 1.723, 5.077], [4.203, 5.049, 7.287], [1.349, 1.011, 1.3], [1.3, 9.544, 10.388], [2.95, 0.817, 9.772], [8.78, 6.926, 7.742], [3.949, 10.413, 7.544], [6.655, 0.366, 3.958], [9.626, 1.078, 2.835], [2.353, 7.634, 1.465], [0.853, 4.438, 0.319], [8.89, 0.445, 5.848], [5.014, 4.92, 1.81]], "Sc": [[9.62, 4.747, 4.524], [7.855, 1.782, 3.273]], "Si": [[8.966, 8.295, 8.672], [7.24, 7.171, 3.815], [3.359, 3.666, 7.563], [1.976, 4.945, 9.887], [4.958, 6.486, 7.443], [4.195, 0.862, 8.717], [6.49, 8.614, 1.515], [7.066, 10.284, 9.667], [9.292, 9.595, 6.263], [7.808, 7.171, 6.467], [3.746, 9.305, 6.394], [10.329, 5.076, 1.316], [1.257, 8.996, 4.786], [2.546, 6.922, 2.909], [7.936, 3.714, 0.335], [4.918, 5.49, 3.302], [9.651, 1.88, 5.897], [5.717, 9.703, 4.023], [9.451, 1.736, 9.036], [1.472, 0.528, 10.399]], "Ta": [[0.891, 7.746, 0.167], [2.316, 4.035, 4.447], [5.274, 5.658, 0.055], [0.799, 1.181, 3.142]]}}, "run_times": ["a learned potential's quench at 7 K/ps in LAMMPS, 4 melts to a run, 4 runs (398 to 400 atoms): 3,326 to 3,943 s each on 4 vCPUs (AMD EPYC).", "a learned potential's quench of 6 small cells in LAMMPS (79 atoms): 227 s on 4 vCPUs (AMD EPYC).", "r²SCAN relaxation, 6 runs (79 to 83 atoms): 29 to 148 s each on 16 vCPUs (Intel Xeon).", "r²SCAN single point, 6 runs (79 to 83 atoms): 8 to 18 s each on 16 vCPUs (Intel Xeon).", "HSE06 single point, 6 runs (79 to 83 atoms): 24 to 34 s each on 16 vCPUs (Intel Xeon)."]}